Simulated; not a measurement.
{"formula": "FrEuBi", "space_group": "P4/nmm", "property": "Bader charges", "method": {"name": "r²SCAN+rVV10, with Bader's analysis of the density", "program": "our DFT code", "known_error": "In our tests on over 100 crystals, our DFT code's and VASP's mean charges of an element differed by 0.01 e in the median, and by about 0.3 e at most, in perchlorates, where our DFT code's match a calculation with all the electrons."}, "notes": ["A Bader charge is not an oxidation state: in a salt it's usually smaller, and in an alloy it also counts how the atoms share the space.", "Our own script averages the atoms' charges, and gives any maximum of the density on a bond between two like atoms of a non-metal or metalloid to those atoms.", "The values leave out spin–orbit coupling.", "The remaining notes are on the crystal's structure and ground state.", "Nearly all the compounds of Fr from which the hull is built are copies of like elements' compounds, so a missing competing phase is likelier than usual.", "r²SCAN can make the volume of a compound of divalent Eu 5% too small.", "r²SCAN puts europium's filled 4f states too high, so the real gap may be much wider than r²SCAN's.", "With spin–orbit coupling a gap in r²SCAN+rVV10 is usually too narrow, so it needn't be nearer the real one than the gap without.", "r²SCAN+rVV10 can choose the wrong magnetic order, or give one to a crystal that really has none."], "caution": "The crystal's structure or ground state is in some doubt; see the notes after the results.", "values": {"mean_charges_e": {"Fr": 0.65, "Eu": 1.19, "Bi": -1.84}, "mean_basin_volumes_Å3": {"Fr": 51.4, "Eu": 26.6, "Bi": 65.5}}, "structure": {"origin_choice": 2, "cell": {"a": 5.657, "c": 9.032}, "sites": [["Fr", "2c", 0.25, 0.25, 0.3672], ["Eu", "2a", 0.75, 0.25, 0], ["Bi", "2c", 0.25, 0.25, 0.8064]], "relaxed_in": "r²SCAN+rVV10", "starting_structure": "a guess, made by putting other elements into another crystal's structure, with its cell estimated from like compounds, by learned potentials and a fit to DFT's volumes"}, "ground_state": {"method": "r²SCAN+rVV10", "program": "our DFT code", "energy_above_hull_meV_per_atom": 0, "magnetic_order": "antiferromagnetic", "kind_of_order_is_decided_in_this_method": false}, "notes_on_the_results": {"notes": ["The remaining notes are on the crystal's structure and ground state.", "The magnetic order is undecided, since the lowest states are too close to rank with confidence.", "In its magnetic order, a distortion strains the crystal by up to 0.3%, which is averaged out in the structure that is given."]}, "run_times": {"this_property": ["Our DFT code, r²SCAN+rVV10 single point with Bader charges (12 atoms, 64 k-points, spin-polarised): 48 s on 16 vCPUs (Intel Xeon)."]}}